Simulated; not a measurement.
{"formula": "La5Ge3S", "space_group": "P6_3/mcm", "property": "magnetic ground state among collinear orders", "method": {"name": "r²SCAN", "program": "dft", "known_error": "On metals with no moment on V to Ni or in an f shell in our tests, it told rightly whether a magnet has a net moment or is an antiferromagnet in 4 of 7, gave moments to 7 of 18 that have no magnetic order, and made weak magnets' moments several times too large. Its competing phases and elements may have used any of our builds. Put on one zero, their energies agreed within 0.13 meV per atom in nine of ten, but about one magnetic run in fifty ended in another state."}, "notes": ["The moments are spins alone, and a site's is that within a sphere whose radius is about 0.4 of its atom's shortest bond.", "A label such as La1 counts that element's sites, in the structure's order.", "The polarisation is averaged over about 0.1 eV."], "caution": "Some of these results are doubtful; see the notes after them.", "values": {"magnetic_order": "ferromagnetic", "kind_of_order_is_decided_in_this_method": true, "net_moment_μB_per_formula_unit": 0.94, "magnetisation_T": 0.043, "site_moments_μB": {"La1": 0.15, "La2": 0.05, "Ge": -0.04}, "spin_polarisation_at_fermi_level_percent": 75, "list_of_orders": [{"order": "parallel spins", "energy_meV_per_magnetic_atom": 0}, {"order": "no moments", "energy_meV_per_magnetic_atom": 10.0}]}, "structure": {"cell": {"a": 9.146, "c": 7.073}, "sites": [["La", "4d", "1/3", "2/3", 0], ["La", "6g", 0.2523, 0, 0.25], ["Ge", "6g", 0.605, 0, 0.25], ["S", "2b", 0, 0, 0]], "relaxed_in": "r²SCAN", "starting_structure": "a guess, made by putting other elements into another crystal's structure, and relaxing or resizing it with learned potentials"}, "ground_state": {"method": "r²SCAN", "program": "dft", "energy_above_hull_meV_per_atom": 56}, "notes_on_the_results": {"notes": ["By their coarse meshes of k-points, the list's energies can be several meV off.", "DFT often gives a metal weak moments that the real one lacks, so this one's may not be real.", "This is the lowest state found from seven collinear starts. The list's distances and energies, per magnetic atom, are from rougher runs with fewer k-points, on the structure relaxed from parallel spins. With the full k-points, and relaxed only where that promised a gain, the best other state lies 12.5 meV per magnetic atom higher. The atoms that count as magnetic here are 2/5 of the La."]}}